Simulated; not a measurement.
{"formula": "RaCr5Se8", "space_group": "C2/m", "property": "orbital make-up of the electronic states", "method": {"name": "r²SCAN, with Löwdin's projections of the states", "program": "our DFT code", "known_error": "In our tests on 61 crystals, our DFT code and VASP agreed within 0.05 eV on a centre and 1 point on a share nine times in ten, but another choice of orbitals often changes a share by 10 to 60% of itself, and typically moves a centre by 0.1 eV, or by 0.3 for an early metal's d and 0.7 for a metal's p."}, "notes": ["Our DFT code projects the states on free atoms' orbitals, made orthogonal by Löwdin's method, and our own script averages over energy, so counts and shares are approximate.", "A shell's centre is the mean energy of the middle 80% of its filled states, over all its element's atoms, and its marks are the means around their 10% and 90% points. Its count includes its share of the bonds, so a formally empty shell has one too.", "Energies are from the Fermi level, and states are counted down to −17 eV. A shell may have gaps between its marks, so its centre is a mean and needn't be a level. Weight in a distant band can pull a mark far out, and the centre too.", "Densities of states are of both spins, and are converged to about 5%, except beside narrow peaks and in dips. Those at the Fermi level are averaged over about 0.1 eV, so beside a steep edge they take in its tail.", "The rest of the states lies in shells that aren't named, such as most elements' outer s, or in no orbital, as between the atoms. Most metals' empty p shells aren't projected on, so their neighbours' counts and shares take in part of that weight.", "The empty d shell of Ra is projected on for the shares, and not for the counts.", "The d shell of Ra is wide enough to take in part of the neighbours' states, so its weight at the Fermi level can be too high.", "These states are calculated without spin–orbit coupling, which would split Se 4p.", "The remaining notes are on the crystal's structure and ground state.", "Nearly all the compounds of Ra from which the hull is built are copies of like elements' compounds, so a missing competing phase is likelier than usual.", "Without a U, r²SCAN can turn an insulating sulfide or selenide with moments into a metal, as r²SCAN did GaV₄S₈ in our tests, though most such metals had no gap in HSE06 either.", "r²SCAN can give a metal moments that are too large, or that the real one lacks, and can choose the wrong order.", "r²SCAN's large moments on Cr made several metals' volumes over 5% too large in our tests."], "values": {"filled_shells": {"Cr 3d": {"electrons_per_atom": 4.7, "centre_eV": -2.8, "lower_mark_eV": -5.2, "upper_mark_eV": -1.5}, "Se 4p": {"electrons_per_atom": 4.7, "centre_eV": -3.66, "lower_mark_eV": -5.6, "upper_mark_eV": -1.7}}, "states_at_the_fermi_level_per_eV_per_atom": 0.33, "mean_states_per_eV_per_atom_in_ranges_from_the_fermi_level": {"−1.5 to 0 eV": 0.24, "−0.3 to 0 eV": 0.23, "0 to 0.3 eV": 0.26, "0 to 1.5 eV": 0.49}, "shares_at_the_fermi_level_percent": {"Cr 3d": 58, "Se 4p": 31, "Ra 6d": 2, "the rest": 9}, "states_at_the_fermi_level_per_eV_per_atom_of_its_element": {"Ra 6d": 0.1, "Cr 3d": 0.53, "Se 4p": 0.18}}, "structure": {"cell": {"a": 18.728, "b": 3.777, "c": 9, "beta": 104.88}, "sites": [["Ra", "2a", 0, 0, 0], ["Cr", "2d", 0, 0.5, 0.5], ["Cr", "4i", 0.1578, 0, 0.4745], ["Cr", "4i", 0.2037, 0, 0.8331], ["Se", "4i", 0.073, 0, 0.6566], ["Se", "4i", 0.264, 0, 0.3454], ["Se", "4i", 0.3326, 0, 0.0115], ["Se", "4i", 0.4158, 0, 0.6812]], "relaxed_in": "r²SCAN", "starting_structure": "a guess, made by putting other elements into another crystal's structure, with its cell estimated from like compounds, by learned potentials and a fit to DFT's volumes"}, "ground_state": {"method": "r²SCAN", "program": "our DFT code", "energy_above_hull_meV_per_atom": 3, "magnetic_order": "ferromagnetic"}, "notes_on_the_results": {"notes": ["Within 1.5 eV of the Fermi level the density of states, per eV and atom and averaged over about 0.1 eV, is highest (0.98) at the upper end of that range. Within 1.5 eV of the Fermi level it is lowest (0.004) at −0.45 eV."]}, "run_times": {"this_property": ["Our DFT code, r²SCAN single point with density of states, 2 runs (14 atoms, 400 k-points, 2,592-point k-mesh for the density of states, spin-polarised): 5.8 to 6.1 min each on 16 vCPUs (Intel Xeon).", "Of these, the runs added for the analysis of the shells (methods run: r²SCAN) used 98 vCPU-minutes.", "Of these, the runs added for the analysis of the Fermi level (methods run: r²SCAN) used 93 vCPU-minutes.", "A calculation may also rest on runs that weren't added for it."]}}